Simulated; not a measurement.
{"reaction": "RhCl3 + Cl2 → RhCl5", "what": "Oxidative addition in the gas: the metal inserts into the Cl–Cl bond of Cl2.", "about": "One reaction of two uncharged molecules in the gas. The first is a precursor for atomic layer or chemical vapour deposition, a fragment of one or the product of its earlier exchanges, and the other a co-reactant, etchant, by-product or radical that it may meet. Such reactions run where doses overlap, and are only analogues of those on a surface. The reaction was listed by rule, so the same pair may react faster in another way, and its molecules may never have been made. Each is taken as a monomer, though some, such as BH3 and many of Al's, dimerise. Formulas show which atoms are joined, and no multiple bonds.", "method": {"program": "PySCF 2.15.1, in Gaussian basis sets with density fitting. Elements beyond Kr have scalar-relativistic core potentials, and lighter ones no relativity.", "search": "The learned potential OrbMol-v2 searched each molecule's shapes, conformers and spins. It sought the path from random guesses with the bonds half made, and by drawing the free molecules together, and followed each saddle down on both sides. Isomers of one complex are taken to interconvert freely.", "structures": "The lowest few forms of each molecule and the lowest path's saddles were relaxed in ωB97X-D3(BJ), in def2-TZVP with def2-SVP on C and H. So were that path's intermediates, and the reactants' complex and the deepest one where the potential binds them by over 34 kJ/mol, in one whole spin. That functional also gave the harmonic vibrations (by finite differences), the dipoles, the Mayer bond orders and the Hirshfeld charges, whose free atoms are spherical, spin-restricted Hartree–Fock ones.", "energies": "Single points on those structures in def2-TZVPD, with no counterpoise correction. ωB97M-V is the main method, and each molecule has the spin that is lowest in it. Open shells are unrestricted, and so is a singlet saddle, pair's complex or molecule with a partly filled d shell, where ωB97X-D3(BJ) finds that lower. Those states were tested for stability only in that functional, from which the others start. The d⁰ molecules of Cr, Ru and Os were tested too, unless a doubt says otherwise, but are taken as open shells only where all four functionals prefer that by 8 kJ/mol or more, since exact exchange favours it. Other singlet molecules are restricted and untested. r²SCAN has no exact exchange, and usually puts barriers too low. Spin–orbit coupling is left out, but for the levels of free O, OH and halogen atoms, which are from separate first-order PBE0 runs in our DFT code.", "CCSD(T)": "On restricted Hartree–Fock orbitals with a frozen core, in def2-TZVPP, plus MP2's change on going to def2-QZVPP. It isn't extrapolated to a complete basis. Transition metals' outer s and p shells, and the d shells of Ga to Br and In to I, are correlated in these valence bases with no counterpoise correction, which overbinds their saddles and complexes (by up to 26 kJ/mol, or 39%, in a few tests in MP2).", "thermal_terms": "Ideal gases at 1 bar, of rigid rotors with unscaled harmonic vibrations, each in one conformer. The entropy of modes under about 100 cm⁻¹ is damped by Grimme's formula. All the methods share these terms.", "rates": "Transition-state theory from the free reactants over each saddle, with Eckart's tunnelling. That is in series with their meeting, as hard spheres 5 Å across, and with the products' parting, by detailed balance with such a meeting (or for a single product, with its falling apart at kT/h). They're forward rates, in the limit of high pressure, with any complex in a steady state. An error of 10 kJ/mol changes one eightfold at 300 °C. The shared entropies' error can be tenfold too, and isn't in the spread."}, "known_errors": ["Against measurements on small molecules, ωB97M-V missed three of our five marks. Its reaction enthalpies are off by 7 kJ/mol on average (8%) in 27 cases with no transition metal, which passed, and by 20 (24%) in 14 with one, which missed. Its 16 rates of abstraction are off threefold on average, which passed. Its 12 other rates are off twentyfold, and their changes between like cases by 106%, which missed. The worst are its only two of transition metals: Ti(NMe2)4 with NH3 is ten million times too slow, for no known reason, and Fe(CO)4 with H2, which changes spin, 20,000 times too fast. Its 20 activation energies are off by 7 kJ/mol (42%), which missed. In that order CCSD(T), which lacks that Ti case, is off by 6%, 16%, elevenfold, eightfold and 21%. Four more cases have no calculated rate. Nearly all the rates are of silanes and germanes, and none is of Mo, W, Ru, Rh or Ir, nor of an exchange between centres, a silylation, an addition to an oxo or a transfer of O.", "In 47 random cases with a rate, most of them small, a separate search from other random starts gave one over ten times higher in 1 (2%), by 300,000 times, and over ten times lower in 2.", "DFT refines only the potential's lowest saddle for a stage, unless that fails. "], "molecules": {"RhCl3": {"spin": "singlet", "other_spins_over_it_kJ_mol": {"triplet": {"ωB97M-V": 8.6, "PW6B95-D3(BJ)": -3.1, "PBE0-D3(BJ)": -10.5, "r²SCAN-D4": -22.6}, "quintet": {"ωB97M-V": 30.4, "PW6B95-D3(BJ)": 22.2, "PBE0-D3(BJ)": 11.1, "r²SCAN-D4": -10.9}}, "charges_e": ["Rh +0.47"], "dipole_D": 2.44, "symmetry_number": 3}, "Cl2": {"spin": "singlet", "reacting_bonds": ["Cl–Cl 1.98 Å, order 1.10"], "charges_e": ["Cl -0.00"], "dipole_D": 0.0, "symmetry_number": 2}, "RhCl5": {"spin": "triplet", "other_spins_over_it_kJ_mol": {"singlet, as one determinant that mixes spins (⟨S²⟩ is 1.00 in ωB97M-V), so the pure spin's gap can be twice this": {"ωB97M-V": 5.4, "PW6B95-D3(BJ)": 5.1, "PBE0-D3(BJ)": 5.1, "r²SCAN-D4": 4.2}}, "reacting_bonds": ["Rh–Cl 2.34 Å, order 0.63", "Rh–Cl 2.18 Å, order 1.05"], "charges_e": ["Rh +0.47"], "dipole_D": 1.66, "symmetry_number": 1}}, "the_parted_bond_in_the_product": "Cl–Cl 4.46 Å, order 0.10", "reaction_enthalpy_at_298_K_kJ_mol": {"ωB97M-V": -5.4, "PW6B95-D3(BJ)": -37.7, "PBE0-D3(BJ)": -46.9, "r²SCAN-D4": -92.4, "CCSD(T)": -30.3, "range": "87.0 kJ/mol, 205% of their mean size", "signs": "agree"}, "of_which_zero_point_kJ_mol": 3.9, "reaction_entropy_at_298_K_J_mol_K": -138.3, "ωB97M-V_reaction_free_energy_at_1_bar_kJ_mol": {"100 °C": 46.3, "200 °C": 60.0, "300 °C": 73.5, "400 °C": 86.9}, "paths": [{"whole_spin": "singlet", "tries": 192, "path": "The lowest found. A lower one may exist.", "stages": [{"saddle_between": "the reactants' complex and the product, by descents in DFT", "imaginary_mode_cm-1": "24i", "enthalpy_over_the_free_reactants_at_298_K_kJ_mol": {"ωB97M-V": 63.7, "PW6B95-D3(BJ)": 35.6, "PBE0-D3(BJ)": 25.8, "r²SCAN-D4": -20.1, "range": "83.8 kJ/mol, 231% of their mean size", "signs": "differ"}, "of_which_zero_point_kJ_mol": 0.8, "entropy_at_298_K_J_mol_K": -134.7, "parting": ["Cl–Cl 2.76 Å, order 0.21"], "forming": ["Rh–Cl 4.01 Å, order 0.03", "Rh–Cl 2.21 Å, order 0.94"], "charge_on_the_first_reactants_atoms_e": 0.22, "spin_on_them": 0.83, "structure_Å": "Rh 0.00 0.00 0.00; Cl -0.88 1.93 -0.41; Cl -1.66 -1.28 -0.48; Cl 0.01 0.04 2.19; Cl 0.94 -2.78 -2.74; Cl 1.25 -0.20 -1.81"}], "lowest_complexes_found": [{"what": "the reactants' complex", "enthalpy_over_the_free_reactants_at_298_K_kJ_mol": {"ωB97M-V": -41.5, "PW6B95-D3(BJ)": -39.3, "PBE0-D3(BJ)": -42.4, "r²SCAN-D4": -48.7, "range": "9.4 kJ/mol, 22% of their mean size", "signs": "agree"}, "entropy_at_298_K_J_mol_K": -129.7, "parting": ["Cl–Cl 1.98 Å, order 1.08"], "forming": ["Rh–Cl 3.56 Å, order 0.03", "Rh–Cl 2.46 Å, order 0.38"], "charge_on_the_first_reactants_atoms_e": -0.2}]}, {"whole_spin": "triplet", "tries": 192, "path": "The lowest found. A lower one may exist.", "stages": [{"saddle_between": "the reactants' complex and the product, by descents in DFT", "imaginary_mode_cm-1": "590i", "enthalpy_over_the_free_reactants_at_298_K_kJ_mol": {"ωB97M-V": 45.5, "PW6B95-D3(BJ)": 14.7, "PBE0-D3(BJ)": 4.6, "r²SCAN-D4": -42.1, "CCSD(T)": 35.0, "range": "87.6 kJ/mol, 309% of their mean size", "signs": "differ"}, "of_which_zero_point_kJ_mol": 1.8, "entropy_at_298_K_J_mol_K": -143.4, "parting": ["Cl–Cl 2.20 Å, order 0.76"], "forming": ["Rh–Cl 2.45 Å, order 0.50", "Rh–Cl 2.29 Å, order 0.67"], "charge_on_the_first_reactants_atoms_e": -0.2, "spin_on_them": 1.49, "structure_Å": "Rh 0.00 0.00 0.00; Cl 0.05 -0.41 2.16; Cl -0.34 2.19 0.27; Cl 1.14 -1.85 -0.52; Cl -0.33 0.35 -2.40; Cl -1.92 -0.48 -1.14"}]}], "rates": {"whole_spin": "triplet", "°C": [100, 200, 300, 400], "log10_rate_constant_cm3_per_molecule_and_s": {"ωB97M-V": [-20.2, -18.7, -17.7, -17.0], "PW6B95-D3(BJ)": [-15.9, -15.3, -14.9, -14.6], "PBE0-D3(BJ)": [-14.5, -14.2, -14.0, -13.8], "r²SCAN-D4": [-9.5, -9.6, -9.9, -10.3], "CCSD(T)": [-18.7, -17.5, -16.7, -16.1], "range": [10.7, 9.1, 7.8, 6.7]}, "ωB97M-V_log10_chance_per_collision": [-10.7, -9.2, -8.3, -7.6], "ωB97M-V_limited_at_300_°C_by": "a saddle", "ωB97M-V_tunnelling_factor_at_the_highest_saddle": [1.3, 1.2, 1.1, 1.1]}, "doubts": ["A single product has to lose its energy in collisions, so at a reactor's low pressure the rate can be far lower, or the product may fall apart in another way.", "Some of these results are doubtful; see the notes after them."], "notes_on_the_results": {"doubts": ["RhCl3 is lower as a triplet in PW6B95-D3(BJ) (3 kJ/mol) and PBE0-D3(BJ) (10 kJ/mol) and r²SCAN-D4 (23 kJ/mol), but every method's values are for the singlet.", "RhCl3 is lower as a quintet in r²SCAN-D4 (11 kJ/mol), but every method's values are for the singlet.", "The singlet saddle mixes spins (⟨S²⟩ is 0.99 in ωB97M-V, for 0), so one determinant describes it poorly, and nothing was projected out.", "CCSD(T) is unsure for the triplet saddle, whose T1 diagnostic is 0.047.", "On the potential the triplet saddle's descent towards the products stops in a strained form, about 29 kJ/mol over them. The way between the two wasn't sought, so the barrier may be higher.", "The rate is the triplet path's, which the reactants in their lowest spins can reach only by a change of spin. That crossing wasn't calculated, and can make it far slower.", "The singlet path, which the reactants enter with no crossing, gives a log10 rate constant of -19.2 at 300 °C in ωB97M-V, which is what would remain if they never crossed on the way in.", "The product's values are for its lowest isomer, whose new ligands are 160° apart. The path may end in a higher isomer that has them side by side, and no way between the two was sought."]}, "run_times": ["search over shapes, conformers and spins, with the learned potential OrbMol-v2, 3 runs (2 to 6 atoms): 12 to 48 s each on 4 vCPUs (AMD EPYC).", "ωB97X-D3(BJ) relaxations and vibrations, and single points in four functionals, in PySCF, 2 runs (4 to 6 atoms): 2,170 to 9,830 s each on 16 vCPUs (AMD EPYC).", "ωB97X-D3(BJ) relaxations and vibrations, and single points in four functionals, in PySCF (2 atoms): 15 s on 4 vCPUs (Intel Xeon).", "search for a reaction's path, with the learned potential OrbMol-v2, 4 runs (6 atoms): 78 to 194 s each on 16 vCPUs (AMD EPYC).", "ωB97X-D3(BJ) saddle search and vibrations, and single points in four functionals, in PySCF, 2 runs (6 atoms): 2,519 to 4,284 s each on 8 vCPUs (AMD EPYC).", "ωB97X-D3(BJ) relaxation of a complex, its vibrations, and single points in four functionals, in PySCF (6 atoms): 957 s on 8 vCPUs (AMD EPYC).", "CCSD(T) in a triple-zeta basis, and MP2 in that and a quadruple-zeta one, in PySCF, 2 runs (6 atoms): 5,184 to 9,014 s each on 16 vCPUs (AMD EPYC).", "CCSD(T) in a triple-zeta basis, and MP2 in that and a quadruple-zeta one, in PySCF (4 atoms): 411 s on 8 vCPUs (AMD EPYC).", "CCSD(T) in a triple-zeta basis, and MP2 in that and a quadruple-zeta one, in PySCF (2 atoms): 20 s on 4 vCPUs (AMD EPYC)."]}